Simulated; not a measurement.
{"material": "Pnma Nb₂C(011) on Pm-3m ScF₃(100)", "family": "metals on semiconductors and insulators", "design": {"substrate": "ScF3", "film": "Nb2C", "fit": 1}, "method": "One abrupt interface between two stoichiometric slabs in vacuum, at 0 K, with the film strained to the substrate. Indices are on the axes of each space group's standard setting. Each crystal was relaxed beforehand in r²SCAN+rVV10 in VASP. The learned potential PET-MAD ranked its faces and endings, and with D3 chose the arrangement, and but for magnetic metals and some other magnets set the film's thinning and inner displacements and each slab's far face, which DFT holds as they are. r²SCAN+rVV10 in our DFT code (PAW, 480 eV, dipole correction) relaxed up to 6 Å on each side of the interface, and the same atoms of each slab alone, for up to three pairs of endings. The values are those of the pair with the highest work of separation less the cost of its two cuts, which is the potential's less what the bare slabs gain in DFT. Band edges are those of the unstrained bulk crystals in HSE06, plus any spin–orbit shift from r²SCAN in VASP, lined up by the atoms' potentials in each slab's middle, and followed to the interface along any field there.", "check_against_measurements": {"summary": "The barriers were compared with published measurements on 249 pairs, whatever face was measured and with a pair's two barriers related by its measured gap, and were 0.45 eV off for electrons and 0.53 for holes (root mean square), with the largest misses on wide gaps. Their differences between two substrates under one metal beat predicting none, though for electrons only narrowly without the gaps of over 5 eV, but those between two metals on one substrate didn't: they were 0.44 eV off against 0.38, though 70% of those measured at 0.2 eV or more had the right sign. The works were compared with those of 62 pairs, mostly from liquid drops on ceramics or glass and then raised by 28% (the median by which the solid metals' calculated surface energies exceed their liquids' measured surface tensions), and were 0.76 J/m² too high on average, most of all on nitrides, SiC and diamond, and their differences were worse than predicting none (1.04 against 0.54 J/m²). The dipole is unchecked. Where two metals' barriers were calculated to differ by 0.65 eV or more, the measured difference was typically a third of that, so a ranking of metals is the calculation's, and may not hold in real contacts. The 25 electron barriers that were calculated at 0.6 eV or less, with 1.5 eV or more for holes, were 0.5 eV too low on average. About a fifth of the library was added after this comparison: most of its magnets, ordered alloys and semimetals, every crystal of over 24 atoms, and those with Pr, Nd or a noble gas. Eleven electron barriers with those metals, seven of them Cr's, were then 0.77 eV off, or 0.43 without Cr on BN, which was 2.2 eV too low. Three more were stopped unfinished.", "properties": {"electron barrier": {"bar": "missed, with an error in a change of substrate of 0.63 eV, against a bar of 0.40 and 1.31 for predicting no change", "least_change_taken_as_resolved": "0.65 eV"}, "hole barrier": {"bar": "missed, with an error in a change of substrate of 0.80 eV, against a bar of 0.40 and 1.71 for predicting no change", "least_change_taken_as_resolved": "0.8 eV"}}, "failed": {"a barrier's change between two metals on one substrate": "an error of 0.44 eV, against a bar of 0.40 and 0.38 for predicting no change", "work of separation": "an error in a change of 1.04 J/m², against a bar of 0.45 and 0.54 for predicting no change"}}, "known_limit": "Against measurements of liquid metals on crystals with a gap, this method's works of separation did worse than predicting no change. They are those of ideal, clean faces, and can be many times the measured ones, above all on diamond, SiC and nitrides.", "warnings": ["Nothing tests how far the two crystals would react in time, or whether this interface could be grown. Other faces, endings or oxygen contents can give very different values."], "caution": "Some of these results are doubtful; see the notes after them.", "substrate": {"formula": "ScF3", "space_group": "Pm-3m", "lattice_lengths_A": [4.032, 4.032, 4.032], "face": "(100)", "cells_in_the_ending": 2, "outer_planes_before_relaxing": "F, Sc₂F₄ at 2.0 Å", "on_the_relaxed_bare_face": "each element's outermost atom lies at a depth of 0.0 Å for F and 1.8 Å for Sc", "hse06_gap_eV": 8.79, "r2scan_rvv10_gap_without_spin_orbit_coupling_eV": 6.98, "spin_orbit_coupling_included": false, "bare_ionisation_energy_eV": 11.95, "bare_electron_affinity_eV": 3.15}, "film": {"formula": "Nb2C", "space_group": "Pnma", "lattice_lengths_A": [10.951, 3.088, 4.964], "face": "(011)", "cells_in_the_ending": 1, "outer_planes_before_relaxing": "Nb₂, C₂ at 0.6 Å, Nb₄ at 1.3 Å, C₂ at 1.9 Å (the cut goes through a plane of Nb₄, and leaves it partly filled, with Nb₂)", "on_the_relaxed_bare_face": "each element's outermost atom lies at a depth of 0.0 Å for Nb and 0.4 Å for C", "note": "The lattice lengths are the unstrained crystal's, and the bare levels the strained film's.", "bare_work_function_eV": 3.94}, "fit": "1 cell of Nb₂C(011) on 4 of ScF₃(100), with [01-1] along [011], in 65.0 Å² and 140 atoms; the film is strained by +4.1% and −2.5% in the plane and −0.1% along its normal", "values": {"electron_barrier_eV": 1.87, "hole_barrier_eV": 6.92, "work_of_separation_J_per_m2": 1.34, "shortest_distance_across_A": 2.2, "interface_dipole_eV": -1.09}, "standard_errors": {}, "definitions": {"electron_barrier_eV": "The substrate's conduction edge less the Fermi level.", "hole_barrier_eV": "The Fermi level less the substrate's valence edge.", "work_of_separation_J_per_m2": "The energy to part the interface into two relaxed slabs, with the film still strained.", "shortest_distance_across_A": "The shortest distance between an atom of the substrate and one of the film.", "interface_dipole_eV": "How far joining raises the film's levels against the substrate's, from where a common vacuum level puts them."}, "search": ["the learned potential PET-MAD, with D3's dispersion, relaxed 32 placings, and has a work of separation of 1.56 J/m² for this one", "ScF₃(100) is made neutral by a partly filled outer plane, and ends, before relaxing and in 2 cells of its face, in F, Sc₂F₄ at 2.0 Å", "Nb₂C ends, before relaxing and in one cell of its face, in Nb₂, C₂ at 0.6 Å, Nb₄ at 1.3 Å, C₂ at 1.9 Å (the cut goes through a plane of Nb₄, and leaves it partly filled, with Nb₂)"], "other_endings": [], "bonding": "shortest distance across 2.20 Å (Nb–F, the film's atom first); contacts within 1.17 times their covalent radii and 0.7 Å of both atoms' shortest: Nb–F 9.2 per nm² at 2.20–2.44 Å, C–Sc 3.1 per nm² at 2.32 Å", "structure": {"cell_A": [[4.032, 4.032, 0.0], [-8.063, 8.063, 0.0], [0.0, 0.0, 46.08]], "symbols": "F Sc F F Sc F F F F Sc F F Sc F F F F Sc F F Sc F F F F Sc F F Sc F F F F Sc F F Sc F F F F Sc F F Sc F F F F Sc F F Sc F F F F Sc F F Sc F F F F Sc F F Sc F F F F Sc F F Sc F F F Nb Nb C C Nb Nb Nb Nb C C Nb Nb Nb Nb C C Nb Nb Nb Nb C C Nb Nb Nb Nb C C Nb Nb Nb Nb C C Nb Nb Nb Nb C C Nb Nb Nb Nb C C Nb Nb Nb Nb C C Nb Nb Nb Nb C C Nb Nb", "substrate_atoms": 80, "positions_from_the_learned_potential_A": [[0.01, 0.03, 6.7], [-4.03, 12.09, 8.53], [1.97, 4.04, 8.61], [-0.02, 6.0, 8.61], [-0.0, 4.03, 8.83], [-1.97, 4.02, 8.63], [0.01, 2.06, 8.63], [4.03, 4.03, 10.73], [0.0, 4.04, 10.76], [0.0, 0.0, 12.75], [2.02, 4.03, 12.75], [-0.0, 6.05, 12.75], [0.0, 4.03, 12.75], [-2.02, 4.03, 12.75], [0.0, 2.02, 12.75], [0.0, 0.0, 14.76], [0.0, 4.03, 14.76], [0.0, 0.0, 16.78], [2.02, 4.03, 16.78], [-0.0, 6.05, 16.78], [0.0, 4.03, 16.78], [-2.02, 4.03, 16.78], [0.0, 2.02, 16.78], [0.0, 0.0, 18.8], [0.0, 4.03, 18.8], [0.0, 0.0, 20.81], [2.02, 4.03, 20.81], [-0.0, 6.05, 20.81], [0.0, 4.03, 20.81], [-2.02, 4.03, 20.81], [0.0, 2.02, 20.81], [-3.97, 12.02, 22.86], [-0.0, 4.07, 22.88], [-7.99, 8.06, 24.8], [2.12, 4.39, 24.84], [-0.42, 6.05, 24.87], [0.13, 3.99, 24.88], [-2.01, 3.62, 24.87], [0.43, 1.99, 24.77], [0.03, 0.29, 26.85], [-4.02, 4.06, 6.7], [-0.0, 8.06, 8.53], [-2.07, 8.07, 8.61], [-4.05, 10.03, 8.61], [-4.03, 8.06, 8.83], [-6.0, 8.05, 8.63], [-4.03, 6.1, 8.63], [-0.01, 8.07, 10.73], [-4.03, 8.07, 10.76], [-4.03, 4.03, 12.75], [-2.02, 8.06, 12.75], [-4.03, 10.08, 12.75], [-4.03, 8.06, 12.75], [-6.05, 8.06, 12.75], [-4.03, 6.05, 12.75], [-4.03, 4.03, 14.76], [-4.03, 8.06, 14.76], [-4.03, 4.03, 16.78], [-2.02, 8.06, 16.78], [-4.03, 10.08, 16.78], [-4.03, 8.06, 16.78], [-6.05, 8.06, 16.78], [-4.03, 6.05, 16.78], [-4.03, 4.03, 18.8], [-4.03, 8.06, 18.8], [-4.03, 4.03, 20.81], [-2.02, 8.06, 20.81], [-4.03, 10.08, 20.81], [-4.03, 8.06, 20.81], [-6.05, 8.06, 20.81], [-4.03, 6.05, 20.81], [-4.0, 4.03, 22.88], [-4.11, 8.14, 22.86], [-4.08, 4.17, 24.88], [-2.04, 8.51, 24.77], [-4.33, 10.13, 25.01], [-4.03, 8.15, 24.8], [-6.0, 7.77, 24.99], [-3.67, 6.15, 24.84], [-3.74, 8.09, 26.85], [-4.25, 9.22, 39.38], [-6.9, 7.85, 39.38], [3.17, 3.26, 39.05], [-4.81, 7.2, 39.05], [-2.89, 6.6, 38.31], [2.57, 5.17, 38.31], [-1.51, 9.35, 38.33], [1.29, 2.52, 38.33], [0.6, 4.61, 37.84], [-3.46, 4.63, 37.84], [-0.09, 6.69, 37.21], [-1.37, 3.94, 37.21], [-5.37, 8.05, 36.99], [-4.05, 10.76, 36.99], [2.0, 2.07, 36.38], [-6.0, 6.03, 36.39], [-3.95, 5.39, 35.79], [1.36, 4.12, 35.79], [-2.68, 8.12, 35.8], [0.06, 1.36, 35.8], [-0.61, 3.43, 35.22], [-0.6, 7.45, 35.22], [-1.3, 5.51, 34.56], [-2.55, 2.74, 34.56], [-6.49, 6.88, 34.46], [-5.21, 9.64, 34.45], [0.89, 0.91, 33.82], [-3.12, 8.96, 33.82], [-1.05, 8.25, 33.23], [0.19, 2.99, 33.24], [-3.83, 7.03, 33.17], [2.98, 4.23, 33.17], [-1.75, 2.28, 32.58], [-1.77, 6.32, 32.58], [-2.43, 4.37, 31.94], [0.33, 5.64, 31.94], [-3.6, 9.76, 31.85], [-6.37, 8.5, 31.85], [-4.28, 11.85, 31.19], [-4.28, 7.82, 31.19], [-2.21, 7.16, 30.58], [-0.91, 1.83, 30.58], [-4.98, 5.85, 30.63], [1.82, 3.1, 30.63], [1.18, 5.16, 29.99], [-2.91, 5.22, 29.99], [0.47, 7.26, 29.37], [-0.81, 4.51, 29.37], [-4.81, 8.59, 29.24], [-3.52, 11.32, 29.24], [2.57, 2.57, 28.6], [-5.5, 6.61, 28.6], [-3.4, 5.93, 28.07], [1.89, 4.67, 28.07], [-2.01, 8.71, 28.06], [0.64, 2.03, 28.06], [0.05, 3.94, 27.25], [-0.1, 8.12, 27.25], [-0.64, 6.07, 27.04], [-2.01, 3.39, 27.04]], "relaxed_positions_A": [[0.01, 0.03, 6.7], [-4.03, 12.09, 8.53], [1.97, 4.04, 8.61], [-0.02, 6.0, 8.61], [-0.0, 4.03, 8.83], [-1.97, 4.02, 8.63], [0.01, 2.06, 8.63], [4.03, 4.03, 10.73], [0.0, 4.04, 10.76], [0.0, 0.0, 12.75], [2.02, 4.03, 12.75], [0.0, 6.05, 12.75], [0.0, 4.03, 12.75], [-2.02, 4.03, 12.75], [0.0, 2.02, 12.75], [0.0, 0.0, 14.76], [0.0, 4.03, 14.76], [0.0, 0.0, 16.78], [2.02, 4.03, 16.78], [0.0, 6.05, 16.78], [0.0, 4.03, 16.78], [-2.02, 4.03, 16.78], [0.0, 2.02, 16.78], [0.0, 0.0, 18.8], [0.0, 4.03, 18.8], [0.0, 0.0, 20.81], [2.02, 4.03, 20.81], [0.0, 6.05, 20.81], [0.0, 4.03, 20.81], [-2.02, 4.03, 20.81], [0.0, 2.02, 20.81], [-3.93, 11.97, 22.8], [-0.02, 4.06, 22.83], [-8.01, 8.06, 24.77], [2.11, 4.35, 24.7], [-0.42, 6.05, 24.86], [0.11, 3.97, 24.9], [-2.02, 3.61, 24.86], [0.43, 1.97, 24.64], [-0.09, 0.37, 26.76], [-4.02, 4.06, 6.7], [-0.0, 8.06, 8.53], [-2.07, 8.07, 8.61], [-4.05, 10.03, 8.61], [-4.03, 8.06, 8.83], [-6.0, 8.05, 8.63], [-4.03, 6.1, 8.63], [-0.01, 8.07, 10.73], [-4.03, 8.07, 10.76], [-4.03, 4.03, 12.75], [-2.02, 8.06, 12.75], [-4.03, 10.08, 12.75], [-4.03, 8.06, 12.75], [-6.05, 8.06, 12.75], [-4.03, 6.05, 12.75], [-4.03, 4.03, 14.76], [-4.03, 8.06, 14.76], [-4.03, 4.03, 16.78], [-2.02, 8.06, 16.78], [-4.03, 10.08, 16.78], [-4.03, 8.06, 16.78], [-6.05, 8.06, 16.78], [-4.03, 6.05, 16.78], [-4.03, 4.03, 18.8], [-4.03, 8.06, 18.8], [-4.03, 4.03, 20.81], [-2.02, 8.06, 20.81], [-4.03, 10.08, 20.81], [-4.03, 8.06, 20.81], [-6.05, 8.06, 20.81], [-4.03, 6.05, 20.81], [-4.0, 4.02, 22.83], [-4.16, 8.17, 22.8], [-4.09, 4.15, 24.9], [-2.06, 8.49, 24.64], [-4.31, 10.12, 24.99], [-4.04, 8.12, 24.77], [-6.01, 7.79, 24.99], [-3.72, 6.14, 24.7], [-3.66, 7.97, 26.76], [-4.26, 9.21, 39.38], [-6.91, 7.84, 39.38], [3.17, 3.25, 39.05], [-4.81, 7.19, 39.06], [-2.9, 6.59, 38.32], [2.57, 5.16, 38.31], [-1.52, 9.34, 38.33], [1.29, 2.51, 38.33], [0.59, 4.6, 37.84], [-3.46, 4.62, 37.84], [-0.1, 6.68, 37.21], [-1.38, 3.93, 37.21], [-5.38, 8.04, 36.99], [-4.05, 10.75, 36.99], [2.0, 2.06, 36.39], [-6.0, 6.02, 36.39], [-3.95, 5.38, 35.79], [1.35, 4.11, 35.79], [-2.68, 8.11, 35.8], [0.05, 1.35, 35.8], [-0.62, 3.42, 35.22], [-0.61, 7.44, 35.22], [-1.31, 5.5, 34.56], [-2.56, 2.73, 34.57], [-6.49, 6.87, 34.46], [-5.22, 9.63, 34.45], [0.88, 0.9, 33.82], [-3.13, 8.95, 33.82], [-1.06, 8.24, 33.23], [0.18, 2.98, 33.24], [-3.84, 7.02, 33.17], [2.98, 4.22, 33.17], [-1.75, 2.27, 32.59], [-1.78, 6.31, 32.58], [-2.46, 4.37, 31.95], [0.34, 5.61, 31.95], [-3.58, 9.75, 31.85], [-6.38, 8.52, 31.84], [-4.28, 11.85, 31.2], [-4.28, 7.82, 31.2], [-2.21, 7.14, 30.59], [-0.92, 1.83, 30.59], [-4.98, 5.86, 30.61], [1.82, 3.09, 30.61], [1.17, 5.15, 30.0], [-2.91, 5.2, 30.0], [0.45, 7.27, 29.37], [-0.8, 4.48, 29.37], [-4.81, 8.61, 29.24], [-3.49, 11.32, 29.23], [2.58, 2.58, 28.6], [-5.49, 6.62, 28.6], [-3.4, 5.93, 28.07], [1.9, 4.66, 28.07], [-2.02, 8.71, 28.04], [0.65, 2.01, 28.04], [0.08, 3.92, 27.22], [-0.11, 8.14, 27.22], [-0.62, 6.05, 27.08], [-2.01, 3.41, 27.07]], "largest_force_eV_per_A": 0.075}, "notes_on_the_results": {"warnings": ["ScF₃'s bare levels, and so the dipole, are those of its partly filled plane, and may be far from a real surface's. So may the line-up, where the crystals hardly bond.", "The joined cell has rearranged, moving an atom of F in ScF₃ by 4.0 Å, and another search could end elsewhere."]}, "run_times": ["structure search with the learned potential PET-MAD and D3 (140 atoms): 412 s on 16 vCPUs (AMD EPYC).", "r²SCAN+rVV10 potentials and edges of a bulk crystal in our DFT code (4 atoms): 6 s on 16 vCPUs (AMD EPYC).", "HSE06 band edges of a bulk crystal in our DFT code (4 atoms): 5 s on 16 vCPUs (AMD EPYC).", "r²SCAN+rVV10 relaxation of a slab in our DFT code, 3 runs (60 to 140 atoms): 96 to 427 s each on 16 vCPUs (AMD EPYC, Intel Xeon).", "r²SCAN+rVV10 single point of a slab in our DFT code (140 atoms): 180 s on 60 vCPUs (AMD EPYC).", "r²SCAN+rVV10 single point of a slab in our DFT code, 2 runs (60 to 80 atoms): 59 to 92 s each on 16 vCPUs (AMD EPYC)."]}